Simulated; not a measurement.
{"formula": "MgZrP", "space_group": "P4/nmm", "property": "plasma frequency and Fermi velocity", "method": {"name": "r²SCAN", "program": "The DFT code and BoltzTraP2 26.3.1", "known_error": "In our tests on 28 metals, its plasma frequencies missed the measured ones by 13% in the median and were mostly too high, most of all in the magnets Fe and FeSn, at 1.7 and 2.6 times the measured."}, "notes": ["BoltzTraP2 interpolated the bands from 440 irreducible k-points. The sums over the Fermi surface are at 300 K, without spin–orbit coupling. The plasma frequency is Drude's, unscreened. All electrons are taken to have one mean free path λ, which isn't calculated. Correlations that make electrons heavier are left out."], "structure": {"origin_choice": 2, "cell": {"a": 4.084, "c": 6.869}, "sites": [["Mg", "2c", 0.25, 0.25, 0.3514], ["Zr", "2a", 0.75, 0.25, 0], ["P", "2c", 0.25, 0.25, 0.7248]], "relaxed_in": "r²SCAN", "starting_structure": "a guess, made by putting other elements into a known structure and scaling its cell"}, "values": {"plasma_frequency_eV": 3.46, "rms_fermi_velocity_1e5_m_per_s": 7.23, "resistivity_times_mean_free_path_1e-16_ohm_m2": 29.9, "lowest_plasma_frequency_eV": 0.76, "highest_plasma_frequency_eV": 4.2, "resistivity_times_mean_free_path_along_best_axis_1e-16_ohm_m2": 20.2, "resistivity_times_mean_free_path_along_worst_axis_1e-16_ohm_m2": 599}, "ground_state": {"method": "r²SCAN", "program": "dft", "energy_above_hull_meV_per_atom": 219, "magnetic_order": "none"}, "notes_on_the_results": {"notes": ["The plasma frequency is 4.20 eV in the ab plane and 0.76 along c, with a root mean square of 3.46. On their own k-mesh, these sums have 0.17 states per eV and atom at the Fermi level.", "The resistivity times λ is 20.2 × 10⁻¹⁶ Ω m² in the ab plane and 599 along c, with a harmonic mean of 29.9."]}, "run_times": {"this_property": ["r²SCAN single point with band energies, 2 runs (6 atoms, 384 k-points): 9 s (bands at 175 k-points) and 10 s (bands at 75 k-points) on 4 vCPUs (AMD EPYC).", "r²SCAN single point with band energies, 3 runs (6 atoms, 384 k-points): from 6 s (bands at 320 k-points) to 8 s (bands at 440 k-points) on 16 vCPUs (AMD EPYC), summing to 21 s.", "BoltzTraP2, band interpolation and Boltzmann transport, 3 runs (6 atoms, 4 bands): from 4 s (75 irreducible k-points) to 6 s (440 irreducible k-points) on 4 vCPUs (AMD EPYC), summing to 15 s.", "Together these used 7.9 vCPU-minutes."]}}